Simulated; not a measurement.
{"property": "how strain changes a point defect's energies", "host": "rutile SnO2", "formula": "SnO2", "defect": "Al on a site of Sn paired with Nb on a site of Sn", "symbol": "Al_Sn–Nb_Sn", "method": "Plane-wave PAW DFT, in a supercell of 120 sites with one k-point away from Γ, Gaussian smearing of 0.01 eV and no symmetry, at 0 K and without vibrations, dispersion or spin–orbit coupling. Each charge starts from its own lowest site, structure and spin, which a search of many sites, rebonded shapes and random moves had found in r²SCAN and HSE06, without strain and with an older build. HSE06 relaxed the atoms to 0.005 eV/Å without strain, and to 0.01 at each strain of the series. DD-r²SCAN, r²SCAN and HSEsol each moved the atoms again, without strain. Each method has its own lattice and elastic constants, and its cutoff's middle is 510 eV in HSE06, 570 eV in DD-r²SCAN, 570 eV in r²SCAN and 570 eV in HSEsol. DD-r²SCAN is a dielectric-dependent global hybrid on r²SCAN, whose 24.3% of exact exchange is the inverse of r²SCAN's optical permittivity. G₀W₀ gives only the slope of the host's gap, on r²SCAN's orbitals and lattice and among 4×4×4 k-points, and warned that its gap or screening isn't converged. Each relaxed cell was searched for lower electronic states, with an open shell's net spin held. A strained one starts from the unstrained structure and magnetic order, so another form may come lower under strain. Dipoles come from the stress less the perfect supercell's, averaged over the defect's own symmetry. Charged formation energies have Kumagai and Oba's correction, with r²SCAN's static permittivity and its slope in the strain. Their dipoles take the band edge's own slope, in place of the program's estimated offset.", "known_error": "Against measurements, and as a share of their mean size, HSE06 missed the volumes of 12 dopants in Si, Ge, GaAs and diamond by 20% on average, the pressure shifts of 16 levels in Si, Ge, GaAs and InP by 19%, and the traceless dipoles of 6 defects in Si and diamond by 26%, with every clear sign right. Most of those levels' shifts are largely the band's own. No other host was checked, and so no oxide or nitride.", "definitions": "Strain and stress are positive in tension. The conventional cell's a lies along x and its b in the plane of x and y, and tensors are listed as xx, yy, zz, yz, xz and xy. The elastic dipole is minus the formation energy's slope in the strain, with the atoms' chemical potentials fixed. The relaxation volume is that energy's slope in the pressure, where 1 Å³ is 6.24 meV/GPa. It's the crystal's change of volume at a fixed number of sites. An atom's listed neighbours are only its nearest, and may leave out bonds that are over about a tenth longer. A charged defect's values depend on where its electrons go, and have the Fermi level tied to the valence band's top unless they name the conduction band. Where a strain splits either edge, dipoles and slopes take its mean, while the series takes the highest valence state and the lowest conduction one. Under biaxial strain the crystal is a film on the named plane with a free face, and under uniaxial stress a bar along the named direction with free sides, both by linear elasticity. The values hold only for the printed form and its copies under the host's symmetry. Any form on an unlike site or along an unlike bond wasn't strained, though it can lie close in energy and have slopes of the other sign.", "notes": ["All the methods share a supercell and k-point that needn't have the host's symmetry. Where an unpaired electron has nearly equal orbitals to choose from, that can pick one or turn the dipole.", "r²SCAN has no value for the charge +1, since its spin was shared out differently."], "host_crystal": {"space_group": "P4_2/mnm", "a_b_c_Å": {"HSE06": [4.755, 4.755, 3.188], "DD-r²SCAN": [4.721, 4.721, 3.172], "r²SCAN": [4.76, 4.76, 3.201], "HSEsol": [4.718, 4.718, 3.172]}, "volume_per_atom_Å3": {"HSE06": 12.01, "DD-r²SCAN": 11.78, "r²SCAN": 12.08, "HSEsol": 11.77}, "bulk_modulus_GPa": {"HSE06": 206, "DD-r²SCAN": 227, "r²SCAN": 203, "HSEsol": 220}, "elastic_constants_in_HSE06_GPa": {"C11": 259, "C12": 173, "C13": 155, "C33": 454, "C44": 101, "C66": 206}, "band_gap_eV": {"HSE06": 2.94, "DD-r²SCAN": 4.32, "r²SCAN": 1.78, "HSEsol": 3.08}, "gap_under_pressure_meV_per_GPa": {"HSE06": 55.0, "DD-r²SCAN": 53.7, "r²SCAN": 53.5, "HSEsol": 53.4, "G₀W₀": 69.0}, "dipole_to_add_per_unit_charge_for_the_conduction_band_in_HSE06_eV": [10.5, 10.5, 15.2, 0.0, 0.0, 0.0]}, "states": [{"charge": 1, "net_spin_μB": 1, "structure_in_HSE06": {"point_group_within_0.04_Å": "m", "in_words": "One Nb has 6 O at 1.90 to 2.07 Å, and lies on a site of Sn, which in the perfect crystal has 6 neighbours at a mean 2.06 Å. One Al has 6 O at 1.90 to 2.13 Å, and lies 0.16 Å from a site of Sn, which in the perfect crystal has 6 neighbours at a mean 2.06 Å. The largest moments, in μB, are 0.82 on O.", "nearest_atoms_Å": ["Nb -0.06 0.06 1.52", "Al 0.06 -0.06 -1.52", "O -0.93 0.93 0.08", "O 0.85 -0.85 -3.06", "O 0.85 -0.85 0.03", "O -1.41 -1.30 -1.56", "O 1.29 1.42 -1.56", "O 1.37 1.46 1.63", "O -1.46 -1.37 1.63", "O -0.94 0.94 -2.98", "O -0.94 0.95 3.13", "O 0.85 -0.85 3.14"]}, "Bader_charges_and_volumes_in_HSE06": "Nb +3.01 e and 8.9 Å³; Al +2.60 e and 3.5 Å³; the perfect host's O -1.32 e and 13.1 Å³; the perfect host's Sn +2.64 e and 9.8 Å³", "elastic_dipole_eV": {"HSE06": [-10.2, -10.2, -16.6, 0.7, -0.7, -6.8], "DD-r²SCAN": [-10.4, -10.4, -16.7, 0.6, -0.6, -7.2], "HSEsol": [-10.8, -10.8, -17.2, 0.6, -0.6, -6.2]}, "relaxation_volume_Å3": {"HSE06": -8.8, "DD-r²SCAN": -8.1, "HSEsol": -8.7}, "relaxation_volume_with_the_Fermi_level_at_the_conduction_band_Å3": {"HSE06": 0.0, "DD-r²SCAN": 0.5, "HSEsol": -0.1}, "slopes_of_the_formation_energy": {"meV_per_%_of_biaxial_strain": {"(0 0 1)": {"HSE06": 91, "DD-r²SCAN": 92, "HSEsol": 95}}, "meV_per_%_of_strain_under_uniaxial_stress": {"[1 0 0]": {"HSE06": 19, "DD-r²SCAN": 18, "HSEsol": 19}}}}, {"charge": 0, "net_spin_μB": 0, "structure_in_HSE06": {"point_group_within_0.1_Å": "mm2", "in_words": "One Nb has 6 O at 1.92 to 2.08 Å, and lies on a site of Sn, which in the perfect crystal has 6 neighbours at a mean 2.06 Å. One Al has 6 O at 1.91 to 2.09 Å, and lies on a site of Sn, which in the perfect crystal has 6 neighbours at a mean 2.06 Å.", "nearest_atoms_Å": ["Nb 0.00 0.00 1.56", "Al 0.00 0.00 -1.56", "O 0.89 -0.89 -2.99", "O -0.89 0.89 -2.99", "O -0.89 0.89 0.11", "O 0.89 -0.89 0.11", "O -1.38 -1.38 -1.47", "O 1.38 1.38 -1.47", "O 1.42 1.41 1.69", "O -1.42 -1.41 1.69", "O 0.90 -0.90 3.20", "O -0.90 0.90 3.20"]}, "Bader_charges_and_volumes_in_HSE06": "Nb +3.00 e and 8.9 Å³; Al +2.59 e and 3.5 Å³", "elastic_dipole_eV": {"HSE06": [-11.6, -11.6, -18.5, 0.0, 0.0, -2.4], "DD-r²SCAN": [-11.9, -11.9, -18.8, 0.0, 0.0, -2.3], "r²SCAN": [-11.4, -11.4, -18.2, 0.0, 0.0, -2.1], "HSEsol": [-11.9, -11.9, -19.0, 0.0, 0.0, -2.2]}, "relaxation_volume_Å3": {"HSE06": -10.0, "DD-r²SCAN": -9.3, "r²SCAN": -10.0, "HSEsol": -9.6}, "slopes_of_the_formation_energy": {"meV_per_%_of_biaxial_strain": {"(0 0 1)": {"HSE06": 105, "DD-r²SCAN": 108, "r²SCAN": 102, "HSEsol": 105}}, "meV_per_%_of_strain_under_uniaxial_stress": {"[1 0 0]": {"HSE06": 22, "DD-r²SCAN": 21, "r²SCAN": 20, "HSEsol": 21}}}}], "levels": [{"transition": "(+1/0)", "above_the_valence_band_eV": {"HSE06": 0.38, "DD-r²SCAN": 1.0, "HSEsol": 0.3}, "growth_of_its_distance_from_the_valence_band_meV_per_GPa": {"HSE06": -7, "DD-r²SCAN": -7, "HSEsol": -6}, "growth_of_its_distance_from_the_conduction_band_meV_per_GPa": {"HSE06": 62, "DD-r²SCAN": 61, "HSEsol": 59}}], "agreement_of_the_methods": "Each of the defect's volumes and slopes has 3 to 4 methods. Of the 8 that aren't close to zero, they agree on every sign, and their range is a median 6% of the largest size. They agree on the order of the charges' volumes.", "series_in_HSE06": {"hydrostatic_pressure": {"volume_change_%": [-1.5, 0.0, 1.5], "pressure_GPa": [3.22, 0.0, -2.96], "band_gap_eV": [3.117, 2.944, 2.778], "charge_+1": {"change_in_formation_energy_meV": [-176, 0, 162], "the_same_at_the_conduction_band_meV": [-4, 0, -4], "mean_distance_from_Nb_to_its_6_nearest_O_Å": [1.989, 1.996, 2.003], "mean_distance_from_Al_to_its_5_nearest_O_Å": [1.928, 1.938, 1.945]}, "charge_0": {"change_in_formation_energy_meV": [-198, 0, 186], "mean_distance_from_Nb_to_its_6_nearest_O_Å": [1.991, 1.999, 2.006], "mean_distance_from_Al_to_its_6_nearest_O_Å": [1.969, 1.983, 1.997]}, "(+1/0)_above_the_valence_band_eV": [0.361, 0.382, 0.406]}, "biaxial_strain_on_(0 0 1)": {"strain_%": [-2.0, -1.0, 0.0, 1.0, 2.0], "stress_GPa": [-6.99, -3.38, 0.0, 3.14, 6.02], "volume_change_per_unit_strain": 1.32, "band_gap_eV": [3.184, 3.058, 2.944, 2.844, 2.76], "rise_of_the_valence_top_beyond_its_mean_slope_meV": [-8, -2, 0, -2, -9], "charge_+1": {"change_in_formation_energy_meV": [-216, -99, 0, 80, 139], "the_same_at_the_conduction_band_meV": [24, 15, 0, -20, -45], "mean_distance_from_Nb_to_its_6_nearest_O_Å": [1.986, 1.991, 1.996, 2.001, 2.006], "mean_distance_from_Al_to_its_5_nearest_O_Å": [1.92, 1.929, 1.938, 1.947, 1.956]}, "charge_0": {"change_in_formation_energy_meV": [-241, -113, 0, 97, 177], "mean_distance_from_Nb_to_its_6_nearest_O_Å": [1.989, 1.994, 1.999, 2.004, 2.009], "mean_distance_from_Al_to_its_6_nearest_O_Å": [1.968, 1.975, 1.983, 1.99, 1.996]}, "(+1/0)_above_the_valence_band_eV": [0.357, 0.368, 0.382, 0.399, 0.42]}, "uniaxial_stress_along_[1 0 0]": {"strain_%": [-1.0, 0.0, 1.0], "stress_GPa": [-1.34, 0.0, 1.36], "volume_change_per_unit_strain": 0.27, "band_gap_eV": [2.968, 2.944, 2.923], "charge_+1": {"change_in_formation_energy_meV": [-22, 0, 16], "the_same_at_the_conduction_band_meV": [2, 0, -5], "mean_distance_from_Nb_to_its_6_nearest_O_Å": [1.995, 1.996, 1.997], "mean_distance_from_Al_to_its_5_nearest_O_Å": [1.936, 1.938, 1.94]}, "charge_0": {"change_in_formation_energy_meV": [-21, 0, 22], "mean_distance_from_Nb_to_its_6_nearest_O_Å": [1.998, 1.999, 2.0], "mean_distance_from_Al_to_its_6_nearest_O_Å": [1.981, 1.983, 1.984]}, "(+1/0)_above_the_valence_band_eV": [0.383, 0.382, 0.388]}}, "run_times": ["HSE06 relaxation and search for lower states of the perfect supercell, in the DFT code (120 atoms): 27 s on one H200.", "HSE06 relaxation and search for lower states, in the DFT code, 2 runs (120 atoms): 24 to 31 s each on one H100.", "HSE06 relaxations and searches for lower states under strain of the perfect supercell, in the DFT code, 2 runs (120 atoms): 42 to 43 s each on one H200.", "HSE06 relaxations and searches for lower states under strain of the perfect supercell, in the DFT code (120 atoms): 67 s on one H100.", "HSE06 relaxations and searches for lower states under strain, in the DFT code, 2 runs (120 atoms): 158 to 199 s each on one H100.", "DD-r²SCAN relaxation and search for lower states of the perfect supercell, in the DFT code (120 atoms): 31 s on one H200.", "DD-r²SCAN relaxation and search for lower states, in the DFT code, 2 runs (120 atoms): 34 to 40 s each on one H100.", "r²SCAN relaxation and search for lower states of the perfect supercell, in the DFT code (120 atoms): 69 s on 8 vCPUs (AMD EPYC).", "r²SCAN relaxation and search for lower states, in the DFT code, 2 runs (120 atoms): 162 to 519 s each on 8 vCPUs (AMD EPYC 9755).", "HSEsol relaxation and search for lower states of the perfect supercell, in the DFT code (120 atoms): 30 s on one H200.", "HSEsol relaxation and search for lower states, in the DFT code, 2 runs (120 atoms): 43 to 44 s each on one H100."]}